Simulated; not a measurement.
{"property": "energy of a planar fault", "host": "GaP", "host_structure": "zinc-blende", "fault": "antiphase boundary on (1 1 0)", "condition": "10×10²⁰ free holes per cm³", "series": ["The antiphase boundary on (1 1 0) in zinc-blende GaP, by free carriers"], "definition": "The energy is the excess over the perfect crystal, for each unit of the fault's area. The two elements change places across the boundary, so that as built like atoms bond, as many of each. As it relaxed, its two sides moved 0.3 Å sideways from the ideal structure's. The carriers have a uniform background of opposite charge in place of dopants, in the neutral crystal's lattice. The smearing weakens their binding, and a deep level can draw only on the carriers of this short cell.", "method": "r²SCAN, with plane waves and PAW, in a periodic cell of 60 atoms with no vacuum, and two boundaries in its 58 Å. Its structure was searched for in the unstrained neutral crystal. The learned potential PET-MAD relaxed 4 shaken starts, and 4 in cells doubled in the plane. r²SCAN relaxed the ideal structure, the potential's lowest and a shake of the best, with the atoms and the cell's third vector free. No atom was added or removed. The best was then shaken and relaxed again with the free carriers, so a quite different form that this favours would be missed. The plane waves faded out smoothly about a cutoff of 360 eV, with Gaussian smearing of 0.1 eV, and energies are taken to zero width. It was relaxed on 13×10×1 k-points, and its energy is on 26×19×2. The DFT code's search for lower electronic states ran on each final structure, and included magnetic ones. HSE06, PBEsol and LDA repeated it as single points on r²SCAN's structures, at 300, 300 and 300 eV. The structures were scaled by 0.998 for PBEsol and 0.989 for LDA, which brings the pure host to that functional's own volume. HSE06 took the coarser mesh, and its energies add r²SCAN's change from that to the finer one. There is no spin–orbit coupling, and no vibration or temperature. Neighbours are listed out to 2.88 Å, or to 1.22 times the nearest one's distance if that is more.", "known_errors": "Boundaries of this sort haven't been checked against measurements. Cells half as long again moved 14 faults' energies by 1.2 mJ/m² (0.5%) on average, and at most by 9 (2.5%). A search with about three times the starts changed none of 19 boundaries drawn at random. The effect of strain or of carriers hasn't been checked against measurements.", "fault_energy_mJ_per_m2": {"r2SCAN": 464, "HSE06": 455, "PBEsol": 402, "LDA": 405}, "agreement": "The methods agree on the sign. They span 62, or 14% of their mean size.", "at_the_fault_r2SCAN": {"energy_for_each_cell_of_the_plane_meV": 608.6, "area_of_that_cell_ang2": 21.02, "on_the_coarser_mesh_mJ_per_m2": 465, "expansion_along_the_normal_ang": -0.001, "nearest_inequivalent_atoms": [{"element": "Ga", "height_ang": -4.85, "neighbours_ang": "1 P at 2.345, 2 P at 2.357, 1 P at 2.369", "bader_charge_e": 0.93}, {"element": "P", "height_ang": -4.8, "neighbours_ang": "3 Ga at 2.357, 1 Ga at 2.382", "bader_charge_e": -0.89}, {"element": "P", "height_ang": -2.91, "neighbours_ang": "1 Ga at 2.342, 2 Ga at 2.355, 1 Ga at 2.369", "bader_charge_e": -0.89}, {"element": "Ga", "height_ang": -2.9, "neighbours_ang": "3 P at 2.356, 1 P at 2.420", "bader_charge_e": 0.92}, {"element": "Ga", "height_ang": -0.94, "neighbours_ang": "1 P at 2.342, 2 P at 2.378, 1 Ga at 2.431", "bader_charge_e": 0.66}, {"element": "P", "height_ang": -0.94, "neighbours_ang": "1 P at 2.203, 2 Ga at 2.378, 1 Ga at 2.420", "bader_charge_e": -0.59}]}, "perfect_crystal_r2SCAN": {"space_group": "F-43m (216)", "unstrained_cell_to_which_the_indices_refer": {"a_ang": 5.452, "b_ang": 5.452, "c_ang": 5.452, "alpha": 90.0, "beta": 90.0, "gamma": 90.0}, "bulk_modulus_at_fixed_shape_and_sites_GPa": 88, "unstrained_gap_eV": 1.85, "atoms": [{"element": "Ga", "neighbours_ang": "4 P at 2.361", "bader_charge_e": 0.93}, {"element": "P", "neighbours_ang": "4 Ga at 2.361", "bader_charge_e": -0.89}]}, "structure_r2SCAN": {"space_group": "Pmma (51)", "cell_ang": [[3.855, 0.0, 0.0], [0.0, 5.452, 0.0], [0.0, 0.0, 57.824]], "atoms_ang": ["Ga 1.926 2.871 0.967", "P -0.001 4.234 0.972", "Ga -0.001 0.146 2.897", "P 1.926 1.508 2.896", "Ga 1.926 2.875 4.812", "P -0.001 4.235 4.833", "Ga -0.001 0.153 6.750", "P 1.926 1.510 6.746", "Ga 1.926 2.885 8.645", "P -0.001 4.240 8.702", "Ga -0.001 0.182 10.602", "P 1.926 1.535 10.592", "Ga 1.926 2.812 12.555", "P -0.001 4.205 12.554", "P -0.001 -0.112 14.443", "Ga 1.926 1.281 14.443", "P 1.926 2.558 16.406", "Ga -0.001 3.910 16.396", "P -0.001 -0.147 18.295", "Ga 1.926 1.208 18.353", "P 1.926 2.583 20.252", "Ga -0.001 3.940 20.247", "P -0.001 -0.142 22.164", "Ga 1.926 1.218 22.186", "P 1.926 2.585 24.101", "Ga -0.001 3.947 24.101", "P -0.001 -0.141 26.025", "Ga 1.926 1.222 26.030", "P 1.926 2.585 27.955", "Ga -0.001 3.949 27.955", "P -0.001 -0.141 29.884", "Ga 1.926 1.222 29.879", "P 1.926 2.585 31.808", "Ga -0.001 3.947 31.809", "P -0.001 -0.142 33.745", "Ga 1.926 1.218 33.724", "P 1.926 2.583 35.658", "Ga -0.001 3.940 35.662", "P -0.001 -0.147 37.614", "Ga 1.926 1.208 37.557", "P 1.926 2.558 39.504", "Ga -0.001 3.910 39.514", "P -0.001 -0.112 41.467", "Ga 1.926 1.281 41.467", "Ga 1.926 2.812 43.355", "P -0.001 4.205 43.355", "Ga -0.001 0.182 45.308", "P 1.926 1.535 45.318", "Ga 1.926 2.885 47.265", "P -0.001 4.240 47.207", "Ga -0.001 0.153 49.159", "P 1.926 1.510 49.164", "Ga 1.926 2.875 51.098", "P -0.001 4.235 51.077", "Ga -0.001 0.146 53.013", "P 1.926 1.508 53.013", "Ga 1.926 2.871 54.943", "P -0.001 4.234 54.937", "Ga -0.001 0.144 56.867", "P 1.926 1.508 56.867"]}, "notes_on_the_results": {"doubts": ["In HSE06 the DFT code warned of excitonic_instability. That is a numerical caution on a cell with little or no gap, and not a finding."]}, "run_times": ["r²SCAN relaxation of the perfect crystal, in the DFT code (2 atoms): 7 s on 8 vCPUs (AMD EPYC).", "a search of a boundary's structures on the learned potential PET-MAD (60 atoms): 73 s on 16 vCPUs (AMD EPYC).", "r²SCAN relaxation of a fault, with single points of it and of the perfect crystal, in the DFT code (60 atoms): 436 s on 16 vCPUs (AMD EPYC).", "r²SCAN relaxation of a fault under its strain or carriers, with single points of it and of the perfect crystal, in the DFT code, in which at least one calculation stopped for want of memory (60 atoms): 1,512 s on 16 vCPUs (Intel Xeon).", "HSE06 single points on r²SCAN's structures, in the DFT code (60 atoms): 1,583 s on 32 vCPUs (Intel Xeon).", "PBEsol search for the perfect crystal's volume, in the DFT code (2 atoms): 5 s on 8 vCPUs (AMD EPYC).", "PBEsol single points on r²SCAN's structures, in the DFT code (60 atoms): 291 s on 32 vCPUs (Intel Xeon).", "LDA search for the perfect crystal's volume, in the DFT code (2 atoms): 5 s on 8 vCPUs (AMD EPYC).", "LDA single points on r²SCAN's structures, in the DFT code (60 atoms): 220 s on 32 vCPUs (Intel Xeon)."]}